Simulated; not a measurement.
{"formula": "SrYPd2P2", "space_group": "P-3m1", "property": "plasma frequency and Fermi velocity", "method": {"name": "r²SCAN", "program": "The DFT code and BoltzTraP2 26.3.1", "known_error": "In our tests on 28 metals, its plasma frequencies missed the measured ones by 13% in the median and were mostly too high, most of all in the magnets Fe and FeSn, at 1.7 and 2.6 times the measured."}, "notes": ["BoltzTraP2 interpolated the bands from 512 irreducible k-points. The sums over the Fermi surface are at 300 K, without spin–orbit coupling. The plasma frequency is Drude's, unscreened. All electrons are taken to have one mean free path λ, which isn't calculated. Correlations that make electrons heavier are left out."], "structure": {"cell": {"a": 4.148, "c": 8.202}, "sites": [["Sr", "1a", 0, 0, 0], ["Y", "1b", 0, 0, 0.5], ["Pd", "2d", "1/3", "2/3", 0.2678], ["P", "2d", "1/3", "2/3", 0.7276]], "relaxed_in": "r²SCAN", "starting_structure": "a guess, made by putting other elements into a structure that a learned potential had relaxed, and scaling its cell"}, "values": {"plasma_frequency_eV": 3.91, "rms_fermi_velocity_1e5_m_per_s": 7.65, "resistivity_times_mean_free_path_1e-16_ohm_m2": 25.1, "lowest_plasma_frequency_eV": 0.51, "highest_plasma_frequency_eV": 4.77, "resistivity_times_mean_free_path_along_best_axis_1e-16_ohm_m2": 16.8, "resistivity_times_mean_free_path_along_worst_axis_1e-16_ohm_m2": null}, "ground_state": {"method": "r²SCAN", "program": "dft", "energy_above_hull_meV_per_atom": 0, "magnetic_order": "none"}, "notes_on_the_results": {"notes": ["The plasma frequency is 4.77 eV in the ab plane and 0.51 along c, with a root mean square of 3.91. On their own k-mesh, these sums have 0.20 states per eV and atom at the Fermi level.", "The resistivity times λ is 16.8 × 10⁻¹⁶ Ω m² in the ab plane and 1500 along c, with a harmonic mean of 25.1. A product of over 999 isn't given as a value, since it is only rough, and the k-mesh's noise can make it far too low."]}, "run_times": {"this_property": ["r²SCAN single point with band energies, 2 runs (6 atoms, 450 k-points): 12 s (bands at 84 k-points) and 16 s (bands at 198 k-points) on 4 vCPUs (AMD EPYC).", "r²SCAN single point with band energies, 3 runs (6 atoms, 450 k-points): from 9 s (bands at 512 k-points) to 10 s (bands at 320 k-points) on 16 vCPUs (AMD EPYC), summing to 29 s.", "BoltzTraP2, band interpolation and Boltzmann transport, 3 runs (6 atoms, 4 bands): from 7 s (84 irreducible k-points) to 8 s (198 irreducible k-points) on 4 vCPUs (AMD EPYC), summing to 22 s.", "Together these used 11 vCPU-minutes."]}}